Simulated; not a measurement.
{"reaction": "Mo((CH3)3CN)2(N(CH3)2)2 + SiH2Cl2 → MoH((CH3)3CN)2(N(CH3)2) + SiHCl2N(CH3)2", "what": "Exchange of ligands in the gas: N(CH3)2 on Mo changes places with H on the Si of SiH2Cl2.", "abbreviations": {"(CH3)3CN": "tert-butylimido, bound by N"}, "about": "One reaction of two uncharged molecules in the gas. The first is a precursor for atomic layer or chemical vapour deposition, a fragment of one or the product of its earlier exchanges, and the other a co-reactant, etchant, by-product or radical that it may meet. Such reactions run where doses overlap, and are only analogues of those on a surface. The reaction was listed by rule, so the same pair may react faster in another way, and its molecules may never have been made. Each is taken as a monomer, though some, such as BH3 and many of Al's, dimerise. Formulas show which atoms are joined, and no multiple bonds.", "method": {"program": "PySCF 2.15.1, in Gaussian basis sets with density fitting. Elements beyond Kr have scalar-relativistic core potentials, and lighter ones no relativity.", "search": "The learned potential OrbMol-v2 searched each molecule's shapes, conformers and spins. It sought the path from random guesses with the bonds half made, and by drawing the free molecules together, and followed each saddle down on both sides. Isomers of one complex are taken to interconvert freely.", "structures": "The lowest few forms of each molecule and the lowest path's saddles were relaxed in ωB97X-D3(BJ), in def2-TZVP with def2-SVP on C and H. So were that path's intermediates, and the reactants' complex and the deepest one where the potential binds them by over 34 kJ/mol, in one whole spin. That functional also gave the harmonic vibrations (by finite differences), the dipoles, the Mayer bond orders and the Hirshfeld charges, whose free atoms are spherical, spin-restricted Hartree–Fock ones.", "energies": "Single points on those structures in def2-TZVPD, with no counterpoise correction. ωB97M-V is the main method, and each molecule has the spin that is lowest in it. Open shells are unrestricted, and so is a singlet saddle, pair's complex or molecule with a partly filled d shell, where ωB97X-D3(BJ) finds that lower. Those states were tested for stability only in that functional, from which the others start. The d⁰ molecules of Cr, Ru and Os were tested too, unless a doubt says otherwise, but are taken as open shells only where all four functionals prefer that by 8 kJ/mol or more, since exact exchange favours it. Other singlet molecules are restricted and untested. r²SCAN has no exact exchange, and usually puts barriers too low. Spin–orbit coupling is left out, but for the levels of free O, OH and halogen atoms, which are from separate first-order PBE0 runs in our DFT code.", "thermal_terms": "Ideal gases at 1 bar, of rigid rotors with unscaled harmonic vibrations, each in one conformer. The entropy of modes under about 100 cm⁻¹ is damped by Grimme's formula. All the methods share these terms.", "rates": "Transition-state theory from the free reactants over each saddle, with Eckart's tunnelling. That is in series with their meeting, as hard spheres 5 Å across, and with the products' parting, by detailed balance with such a meeting (or for a single product, with its falling apart at kT/h). They're forward rates, in the limit of high pressure, with any complex in a steady state. An error of 10 kJ/mol changes one eightfold at 300 °C. The shared entropies' error can be tenfold too, and isn't in the spread."}, "known_errors": ["Against measurements on small molecules, ωB97M-V missed three of our five marks. Its reaction enthalpies are off by 7 kJ/mol on average (8%) in 27 cases with no transition metal, which passed, and by 20 (24%) in 14 with one, which missed. Its 16 rates of abstraction are off threefold on average, which passed. Its 12 other rates are off twentyfold, and their changes between like cases by 106%, which missed. The worst are its only two of transition metals: Ti(NMe2)4 with NH3 is ten million times too slow, for no known reason, and Fe(CO)4 with H2, which changes spin, 20,000 times too fast. Its 20 activation energies are off by 7 kJ/mol (42%), which missed. In that order CCSD(T), which lacks that Ti case, is off by 6%, 16%, elevenfold, eightfold and 21%. Four more cases have no calculated rate. Nearly all the rates are of silanes and germanes, and none is of Mo, W, Ru, Rh or Ir, nor of an exchange between centres, a silylation, an addition to an oxo or a transfer of O.", "In 47 random cases with a rate, most of them small, a separate search from other random starts gave one over ten times higher in 1 (2%), by 300,000 times, and over ten times lower in 2.", "DFT refines only the potential's lowest saddle for a stage, unless that fails. "], "molecules": {"Mo((CH3)3CN)2(N(CH3)2)2": {"spin": "singlet", "reacting_bonds": ["Mo–N 1.96 Å, order 0.81"], "charges_e": ["Mo +0.76"], "dipole_D": 0.44, "symmetry_number": 2}, "SiH2Cl2": {"spin": "singlet", "reacting_bonds": ["Si–H 1.47 Å, order 0.94"], "charges_e": ["Si +0.35"], "dipole_D": 1.23, "symmetry_number": 2}, "MoH((CH3)3CN)2(N(CH3)2)": {"spin": "singlet", "reacting_bonds": ["Mo–H 1.72 Å, order 0.90"], "charges_e": ["Mo +0.65"], "dipole_D": 2.24, "symmetry_number": 1}, "SiHCl2N(CH3)2": {"spin": "singlet", "reacting_bonds": ["Si–N 1.69 Å, order 1.24"], "charges_e": ["Si +0.37"], "dipole_D": 2.58, "symmetry_number": 1}}, "reaction_enthalpy_at_298_K_kJ_mol": {"ωB97M-V": -29.9, "PW6B95-D3(BJ)": -19.8, "PBE0-D3(BJ)": -17.7, "r²SCAN-D4": -14.0, "range": "15.9 kJ/mol, 78% of their mean size", "signs": "agree"}, "of_which_zero_point_kJ_mol": 2.6, "reaction_entropy_at_298_K_J_mol_K": 11.0, "ωB97M-V_reaction_free_energy_at_1_bar_kJ_mol": {"100 °C": -34.4, "200 °C": -36.1, "300 °C": -37.9, "400 °C": -39.8}, "paths": [{"whole_spin": "singlet", "tries": 296, "path": "The lowest found. A lower one may exist.", "stages": [{"saddle_between": "the reactants' complex and the products' complex, by descents on the potential, whose saddle is like this one", "imaginary_mode_cm-1": "53i", "enthalpy_over_the_free_reactants_at_298_K_kJ_mol": {"ωB97M-V": -6.5, "PW6B95-D3(BJ)": -15.4, "PBE0-D3(BJ)": -15.7, "r²SCAN-D4": -7.8, "range": "9.2 kJ/mol, 81% of their mean size", "signs": "agree"}, "of_which_zero_point_kJ_mol": 12.5, "entropy_at_298_K_J_mol_K": -230.5, "parting": ["Mo–N 2.20 Å, order 0.44", "Si–H 1.59 Å, order 0.59"], "forming": ["Mo–H 1.91 Å, order 0.31", "Si–N 1.86 Å, order 0.75"], "other_bonds_between_the_two": ["Mo–Si 2.91 Å, order 0.19"], "charge_on_the_first_reactants_atoms_e": 0.27, "structure_Å": "Mo 0.00 0.00 0.00; C 1.80 0.24 -3.28; H 0.82 0.54 -3.68; H 1.75 -0.84 -3.05; H 2.56 0.40 -4.06; C 2.14 1.05 -2.02; C 2.17 2.55 -2.34; H 2.39 3.13 -1.43; H 2.94 2.77 -3.09; H 1.20 2.87 -2.74; C 3.49 0.60 -1.44; H 3.48 -0.47 -1.22; H 4.31 0.80 -2.15; H 3.70 1.14 -0.50; N 1.10 0.83 -1.04; C 1.80 -3.17 -0.54; H 2.43 -4.06 -0.46; H 0.87 -3.44 -1.07; H 2.32 -2.42 -1.15; C 1.48 -2.60 0.85; C 0.72 -3.64 1.69; H 1.34 -4.55 1.83; H 0.47 -3.23 2.67; H -0.21 -3.93 1.18; C 2.76 -2.16 1.56; H 2.52 -1.73 2.55; H 3.43 -3.02 1.71; H 3.28 -1.39 0.98; N 0.62 -1.45 0.70; C -0.19 2.67 1.39; H 0.56 3.04 2.11; H 0.13 2.96 0.38; H -1.14 3.18 1.61; N -0.33 1.23 1.48; C -0.65 0.78 2.82; H -0.70 -0.32 2.86; H 0.12 1.11 3.55; H -1.62 1.18 3.17; C -3.08 -0.31 0.62; H -2.79 -1.20 1.20; H -4.11 -0.46 0.24; H -3.06 0.57 1.28; N -2.14 -0.13 -0.49; C -2.46 1.10 -1.25; H -1.80 1.18 -2.13; H -2.31 1.99 -0.61; H -3.50 1.08 -1.60; Cl -1.11 -2.47 -3.39; Si -1.84 -1.61 -1.58; H -0.38 -0.98 -1.60; H -1.79 -2.69 -0.59; Cl -3.84 -1.59 -2.31"}], "lowest_complexes_found": [{"what": "the products' complex", "enthalpy_over_the_free_reactants_at_298_K_kJ_mol": {"ωB97M-V": -80.2, "PW6B95-D3(BJ)": -65.1, "PBE0-D3(BJ)": -63.4, "r²SCAN-D4": -47.0, "range": "33.2 kJ/mol, 52% of their mean size", "signs": "agree"}, "entropy_at_298_K_J_mol_K": -232.4, "parting": ["Mo–N 2.21 Å, order 0.46", "Si–H 4.15 Å, order 0.00"], "forming": ["Mo–H 1.70 Å, order 0.82", "Si–N 1.84 Å, order 0.81"], "other_bonds_between_the_two": ["N–Si 1.95 Å, order 0.67"], "charge_on_the_first_reactants_atoms_e": 0.25}, {"what": "the reactants' complex", "enthalpy_over_the_free_reactants_at_298_K_kJ_mol": {"ωB97M-V": -36.7, "PW6B95-D3(BJ)": -39.7, "PBE0-D3(BJ)": -34.4, "r²SCAN-D4": -26.6, "range": "13.1 kJ/mol, 38% of their mean size", "signs": "agree"}, "entropy_at_298_K_J_mol_K": -215.7, "parting": ["Mo–N 2.12 Å, order 0.56", "Si–H 1.47 Å, order 0.92"], "forming": ["Mo–H 3.33 Å, order 0.00", "Si–N 2.02 Å, order 0.57"], "other_bonds_between_the_two": ["Mo–Cl 3.07 Å, order 0.25"], "charge_on_the_first_reactants_atoms_e": 0.29}]}], "rates": {"°C": [100, 200, 300, 400], "log10_rate_constant_cm3_per_molecule_and_s": {"ωB97M-V": [-17.5, -17.5, -17.4, -17.4], "PW6B95-D3(BJ)": [-16.3, -16.5, -16.6, -16.7], "PBE0-D3(BJ)": [-16.2, -16.5, -16.6, -16.7], "r²SCAN-D4": [-17.3, -17.4, -17.3, -17.3], "range": [1.3, 1.0, 0.8, 0.7]}, "ωB97M-V_log10_chance_per_collision": [-7.9, -7.9, -7.9, -7.9], "ωB97M-V_limited_at_300_°C_by": "a saddle", "ωB97M-V_tunnelling_factor_at_the_highest_saddle": [1.0, 1.0, 1.0, 1.0]}, "doubts": ["Some of these results are doubtful; see the notes after them."], "notes_on_the_results": {"doubts": ["Its highest saddle lies below the free reactants in electronic energy, where transition-state theory overstates the rate. No barrier was sought on the way into the complex before it."]}, "run_times": ["search over shapes, conformers and spins, with the learned potential OrbMol-v2, 2 runs (39 to 47 atoms): 222 to 395 s each on 16 vCPUs (AMD EPYC).", "ωB97X-D3(BJ) relaxations and vibrations, and single points in four functionals, in PySCF (47 atoms): 9,578 s on 32 vCPUs (Intel Xeon).", "search over shapes, conformers and spins, with the learned potential OrbMol-v2, 2 runs (5 to 13 atoms): 13 to 41 s each on 4 vCPUs (AMD EPYC, Intel Xeon).", "ωB97X-D3(BJ) relaxations and vibrations, and single points in four functionals, in PySCF (5 atoms): 66 s on 4 vCPUs (AMD EPYC).", "ωB97X-D3(BJ) relaxations and vibrations, and single points in four functionals, in PySCF (39 atoms): 6,853 s on 16 vCPUs (Intel Xeon).", "ωB97X-D3(BJ) relaxations and vibrations, and single points in four functionals, in PySCF (13 atoms): 330 s on 8 vCPUs (AMD EPYC).", "search for a reaction's path, with the learned potential OrbMol-v2 (52 atoms): 10,692 s on 16 vCPUs (AMD EPYC).", "ωB97X-D3(BJ) saddle search and vibrations, and single points in four functionals, in PySCF (52 atoms): 28,529 s on 32 vCPUs (AMD EPYC).", "ωB97X-D3(BJ) relaxation of a complex, its vibrations, and single points in four functionals, in PySCF, 2 runs (52 atoms): 40,458 to 43,476 s each on 32 vCPUs (AMD EPYC).", "search for a reaction's path, with the learned potential OrbMol-v2 (52 atoms): 6,429 s on 32 vCPUs (AMD EPYC)."]}